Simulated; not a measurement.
{"formula": "CmOCl", "space_group": "P4/nmm", "property": "magnetic ground state among collinear orders", "method": {"name": "r²SCAN", "program": "dft", "known_error": "On compounds of Ce, Yb and the actinides in our tests, it told rightly whether a magnet has a net moment or is an antiferromagnet in 29 of 41, and gave moments to 30 of 43 that have no magnetic order."}, "notes": ["The moments are spins alone, and a site's is that within a sphere whose radius is about 0.4 of its atom's shortest bond.", "The values with spin–orbit coupling rest on a further run, with no atom moved and the spins started along c. All the others leave it out.", "Nearly all the compounds of Cm from which the hull is built are copies of like elements' compounds, so a missing competing phase is likelier than usual.", "The fillings of the 5f orbitals in these states weren't compared, so some of the difference between them may not be a coupling of the spins.", "The gap in r²SCAN is typically 20 to 30% too narrow, by our tests.", "With spin–orbit coupling a gap in r²SCAN is usually too narrow, so it needn't be nearer the real one than the gap without."], "caution": "Some of these results are doubtful; see the notes after them.", "values": {"magnetic_order": "antiferromagnetic", "kind_of_order_is_decided_in_this_method": true, "net_moment_μB_per_formula_unit": 0.0, "site_moments_μB": {"Cm": [6.37, -6.37]}, "with_spin_orbit": {"sizes_of_spin_moments_μB": {"Cm": 6.19}}, "without_it_on_the_same_k_points": {"sizes_of_spin_moments_μB": {"Cm": 6.37}}, "list_of_orders": [{"order": "the ground state's order (spins opposed in all of the Cm–Cm pairs at 3.70 Å and none at 5.25 Å)", "energy_meV_per_magnetic_atom": -21}, {"order": "spins opposed in all of the Cm–Cm pairs at 3.70 Å and all at 5.25 Å", "energy_meV_per_magnetic_atom": -21}, {"order": "spins opposed in half of the Cm–Cm pairs at 3.70 Å, half at 5.25 Å and none at 6.83 Å", "energy_meV_per_magnetic_atom": -18.7}, {"order": "spins opposed in half of the Cm–Cm pairs at 3.70 Å, half at 5.25 Å and all at 6.83 Å", "energy_meV_per_magnetic_atom": -18.7}, {"order": "parallel spins", "energy_meV_per_magnetic_atom": 0}]}, "structure": {"origin_choice": 2, "cell": {"a": 3.99, "c": 6.816}, "sites": [["Cm", "2c", 0.25, 0.25, 0.1748], ["O", "2a", 0.75, 0.25, 0], ["Cl", "2c", 0.25, 0.25, 0.6301]], "relaxed_in": "r²SCAN", "starting_structure": "a guess, made by putting other elements into another crystal's structure, with its cell estimated from like compounds, by learned potentials and a fit to DFT's volumes"}, "ground_state": {"method": "r²SCAN", "program": "dft", "energy_above_hull_meV_per_atom": 0}, "notes_on_the_results": {"notes": ["By their coarse meshes of k-points, the list's energies can be several meV off.", "Rough estimates put some other structures of this formula higher. They rest partly on a stored DFT result in the DFT code's r²SCAN+rVV10, shifted by a fit to the scale of the DFT code's r²SCAN, and partly on a structure that a learned potential relaxed, and DFT didn't.", "Spins are opposed in all of the Cm–Cm pairs at 3.69 Å and in none at 3.99 Å. The spins form (001) layers 2.4 to 4.4 Å apart, two up and two down.", "This is the lowest state found from eight collinear starts. The list's distances and energies, per Cm, are from rougher runs with fewer k-points, on the structure relaxed from parallel spins. With the two compared states relaxed and with the full k-points, this state lies 22 meV per Cm below parallel spins. The list leaves out further states, from +0.9 up."]}}